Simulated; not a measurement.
{"material": "P-62m TaN(10-11) on I4₁/a SrMoO₄(001)", "family": "metals on semiconductors and insulators", "design": {"substrate": "SrMoO4", "film": "TaN", "fit": 1}, "method": "One abrupt interface between two stoichiometric slabs in vacuum, at 0 K, with the film strained to the substrate. Indices are on the axes of each space group's standard setting. Each crystal was relaxed beforehand in r²SCAN+rVV10 in VASP. The learned potential PET-MAD ranked its faces and endings, and with D3 chose the arrangement, and but for magnetic metals and some other magnets set the film's thinning and inner displacements and each slab's far face, which DFT holds as they are. r²SCAN+rVV10 in our DFT code (PAW, 480 eV, dipole correction) relaxed up to 6 Å on each side of the interface, and the same atoms of each slab alone, for up to three pairs of endings. The values are those of the pair with the highest work of separation less the cost of its two cuts, which is the potential's less what the bare slabs gain in DFT. Band edges are those of the unstrained bulk crystals in HSE06, plus any spin–orbit shift from r²SCAN in VASP, lined up by the atoms' potentials in each slab's middle, and followed to the interface along any field there.", "check_against_measurements": {"summary": "The barriers were compared with published measurements on 249 pairs, whatever face was measured and with a pair's two barriers related by its measured gap, and were 0.45 eV off for electrons and 0.53 for holes (root mean square), with the largest misses on wide gaps. Their differences between two substrates under one metal beat predicting none, though for electrons only narrowly without the gaps of over 5 eV, but those between two metals on one substrate didn't: they were 0.44 eV off against 0.38, though 70% of those measured at 0.2 eV or more had the right sign. The works were compared with those of 62 pairs, mostly from liquid drops on ceramics or glass and then raised by 28% (the median by which the solid metals' calculated surface energies exceed their liquids' measured surface tensions), and were 0.76 J/m² too high on average, most of all on nitrides, SiC and diamond, and their differences were worse than predicting none (1.04 against 0.54 J/m²). The dipole is unchecked. Where two metals' barriers were calculated to differ by 0.65 eV or more, the measured difference was typically a third of that, so a ranking of metals is the calculation's, and may not hold in real contacts. The 25 electron barriers that were calculated at 0.6 eV or less, with 1.5 eV or more for holes, were 0.5 eV too low on average. About a fifth of the library was added after this comparison: most of its magnets, ordered alloys and semimetals, every crystal of over 24 atoms, and those with Pr, Nd or a noble gas. Eleven electron barriers with those metals, seven of them Cr's, were then 0.77 eV off, or 0.43 without Cr on BN, which was 2.2 eV too low. Three more were stopped unfinished.", "properties": {"electron barrier": {"bar": "missed, with an error in a change of substrate of 0.63 eV, against a bar of 0.40 and 1.31 for predicting no change", "least_change_taken_as_resolved": "0.65 eV"}, "hole barrier": {"bar": "missed, with an error in a change of substrate of 0.80 eV, against a bar of 0.40 and 1.71 for predicting no change", "least_change_taken_as_resolved": "0.8 eV"}}, "failed": {"a barrier's change between two metals on one substrate": "an error of 0.44 eV, against a bar of 0.40 and 0.38 for predicting no change", "work of separation": "an error in a change of 1.04 J/m², against a bar of 0.45 and 0.54 for predicting no change"}}, "known_limit": "Against measurements of liquid metals on crystals with a gap, this method's works of separation did worse than predicting no change. They are those of ideal, clean faces, and can be many times the measured ones, above all on diamond, SiC and nitrides. Our DFT code often warns that a k-mesh, which is shifted off Γ, lacks the crystal's symmetry. For 107 bulk crystals with that warning, the HSE06 gaps were within 0.1 eV of VASP's. Its effect on the slabs is untested.", "warnings": ["Nothing tests how far the two crystals would react in time, or whether this interface could be grown. Other faces, endings or oxygen contents can give very different values."], "substrate": {"formula": "SrMoO4", "space_group": "I4_1/a", "lattice_lengths_A": [5.392, 5.392, 11.893], "face": "(001)", "cells_in_the_ending": 1, "outer_planes_before_relaxing": "O₂, SrMo at 1.0 Å, O₂ at 2.0 Å, O₂ at 3.0 Å", "on_the_relaxed_bare_face": "each element's outermost atom lies at a depth of 0.0 Å for O, 1.0 Å for Sr and 1.0 Å for Mo", "hse06_gap_eV": 5.18, "r2scan_rvv10_gap_without_spin_orbit_coupling_eV": 4.1, "spin_orbit_coupling_included": true, "bare_ionisation_energy_eV": 8.21, "bare_electron_affinity_eV": 3.02}, "film": {"formula": "TaN", "space_group": "P-62m", "lattice_lengths_A": [5.193, 5.193, 2.905], "face": "(10-11)", "cells_in_the_ending": 1, "outer_planes_before_relaxing": "N, Ta at 0.6 Å, TaN at 1.0 Å, Ta at 1.4 Å", "on_the_relaxed_bare_face": "each element's outermost atom lies at a depth of 0.0 Å for N and 0.5 Å for Ta", "note": "The lattice lengths are the unstrained crystal's, and the bare levels the strained film's.", "bare_work_function_eV": 4.02}, "fit": "2 cells of TaN(10-11) on 2 of SrMoO₄(001), with [1-210] along [100], in 58.1 Å² and 144 atoms; the film is strained by +3.8% and +0.7% in the plane and −1.0% along its normal", "values": {"electron_barrier_eV": 0.81, "hole_barrier_eV": 4.37, "work_of_separation_J_per_m2": 1.72, "shortest_distance_across_A": 1.98, "interface_dipole_eV": 0.18}, "standard_errors": {}, "definitions": {"electron_barrier_eV": "The substrate's conduction edge less the Fermi level.", "hole_barrier_eV": "The Fermi level less the substrate's valence edge.", "work_of_separation_J_per_m2": "The energy to part the interface into two relaxed slabs, with the film still strained.", "shortest_distance_across_A": "The shortest distance between an atom of the substrate and one of the film.", "interface_dipole_eV": "How far joining raises the film's levels against the substrate's, from where a common vacuum level puts them."}, "search": ["the learned potential PET-MAD, with D3's dispersion, relaxed 32 placings, and has a work of separation of 1.70 J/m² for this one", "SrMoO₄ ends, before relaxing and in one cell of its face, in O₂, SrMo at 1.0 Å, O₂ at 2.0 Å, O₂ at 3.0 Å", "TaN ends, before relaxing and in one cell of its face, in N, Ta at 0.6 Å, TaN at 1.0 Å, Ta at 1.4 Å"], "other_endings": [], "bonding": "shortest distance across 1.98 Å (Ta–O, the film's atom first); contacts within 1.17 times their covalent radii and 0.7 Å of both atoms' shortest: Ta–O 8.6 per nm² at 1.98–2.19 Å, N–Sr 1.7 per nm² at 2.48 Å, Ta–Sr 3.4 per nm² at 3.46–3.85 Å", "structure": {"cell_A": [[5.392, 0.0, 0.0], [0.0, 10.783, 0.0], [0.0, 0.0, 46.08]], "symbols": "O O Sr Mo O O O O Sr Mo O O O O Sr Mo O O O O Sr Mo O O O O Sr Mo O O O O Sr Mo O O O O Sr Mo O O O O Sr Mo O O O O Sr Mo O O O O Sr Mo O O O O Sr Mo O O O O Sr Mo O O O O Sr Mo O O O O Sr Mo O O N Ta Ta N Ta N N Ta Ta N Ta N N Ta Ta N Ta N N Ta Ta N Ta N N Ta Ta N Ta N N Ta Ta N Ta N N Ta Ta N Ta N N Ta Ta N Ta N N Ta Ta N Ta N N Ta Ta N Ta N", "substrate_atoms": 84, "positions_from_the_learned_potential_A": [[0.83, 4.21, 6.93], [4.55, 1.18, 6.93], [2.69, 2.7, 7.9], [5.39, 5.39, 7.92], [4.1, 4.54, 8.84], [1.29, 0.85, 8.84], [1.27, 3.49, 9.86], [4.12, 1.9, 9.85], [2.69, 5.39, 10.82], [5.39, 2.7, 10.81], [4.63, 3.95, 11.8], [0.76, 1.44, 11.8], [3.46, 1.42, 12.82], [1.93, 3.97, 12.82], [5.39, 5.39, 13.8], [2.7, 2.7, 13.8], [1.42, 1.93, 14.78], [3.97, 3.46, 14.78], [3.97, 0.76, 15.8], [1.42, 4.63, 15.8], [5.39, 2.7, 16.78], [2.7, 5.39, 16.78], [1.93, 1.27, 17.76], [3.46, 4.12, 17.76], [0.76, 4.12, 18.77], [4.63, 1.27, 18.77], [2.7, 2.7, 19.75], [5.39, 5.39, 19.75], [4.12, 4.63, 20.73], [1.27, 0.76, 20.73], [1.3, 3.48, 21.85], [4.26, 1.9, 21.81], [2.65, 5.45, 22.73], [0.02, 2.75, 22.83], [4.55, 4.04, 23.68], [0.96, 1.66, 23.97], [3.6, 1.4, 24.5], [1.82, 4.07, 24.89], [0.02, 0.0, 25.57], [2.62, 2.57, 25.42], [2.12, 1.82, 27.19], [4.06, 3.3, 26.45], [0.83, 9.61, 6.93], [4.55, 6.58, 6.93], [2.69, 8.09, 7.9], [5.39, 0.0, 7.92], [4.1, 9.93, 8.84], [1.29, 6.24, 8.84], [1.27, 8.88, 9.86], [4.12, 7.3, 9.85], [2.69, 0.0, 10.82], [5.39, 8.09, 10.81], [4.63, 9.35, 11.8], [0.76, 6.83, 11.8], [3.46, 6.82, 12.82], [1.93, 9.36, 12.82], [5.39, 10.78, 13.8], [2.7, 8.09, 13.8], [1.42, 7.33, 14.78], [3.97, 8.85, 14.78], [3.97, 6.15, 15.8], [1.42, 10.02, 15.8], [5.39, 8.09, 16.78], [2.7, 10.78, 16.78], [1.93, 6.66, 17.76], [3.46, 9.51, 17.76], [0.76, 9.51, 18.77], [4.63, 6.66, 18.77], [2.7, 8.09, 19.75], [5.39, 10.78, 19.75], [4.12, 10.02, 20.73], [1.27, 6.15, 20.73], [1.29, 8.83, 21.76], [4.05, 7.33, 21.76], [2.7, 10.77, 22.65], [5.37, 8.08, 22.68], [4.65, 9.36, 23.67], [0.67, 6.79, 23.68], [3.27, 6.86, 25.06], [2.03, 9.61, 24.8], [5.24, 5.47, 25.67], [2.55, 8.26, 25.85], [0.76, 7.83, 26.38], [3.87, 9.26, 26.78], [4.94, 4.05, 39.15], [3.97, 2.42, 38.56], [1.19, 0.12, 38.3], [4.57, 0.34, 38.4], [1.25, 3.72, 37.95], [2.24, 1.7, 37.46], [4.99, 2.57, 36.82], [3.92, 0.72, 36.31], [3.89, 4.07, 35.93], [1.82, 4.04, 35.92], [1.23, 1.97, 35.54], [2.29, 0.12, 34.99], [4.99, 0.97, 34.44], [1.23, 4.49, 33.9], [3.9, 2.43, 33.51], [1.82, 2.43, 33.51], [1.22, 0.36, 33.1], [4.99, 3.89, 32.59], [4.97, 10.15, 32.01], [1.23, 2.88, 31.48], [3.88, 0.83, 31.11], [1.82, 0.83, 31.07], [3.93, 4.13, 30.72], [4.97, 2.27, 30.18], [2.25, 3.17, 29.56], [1.17, 1.24, 29.02], [3.82, 10.04, 28.62], [4.58, 4.57, 28.73], [3.89, 2.55, 28.29], [4.86, 0.8, 27.88], [2.25, 9.44, 39.15], [1.28, 7.81, 38.56], [3.88, 5.51, 38.3], [1.87, 5.73, 38.4], [3.95, 9.11, 37.95], [4.94, 7.09, 37.46], [2.29, 7.96, 36.82], [1.22, 6.11, 36.31], [1.19, 9.46, 35.93], [4.51, 9.43, 35.92], [3.93, 7.36, 35.54], [4.99, 5.51, 34.99], [2.29, 6.36, 34.44], [3.93, 9.89, 33.9], [1.21, 7.82, 33.51], [4.52, 7.82, 33.51], [3.92, 5.75, 33.12], [2.28, 9.28, 32.57], [2.3, 4.74, 32.05], [3.91, 8.3, 31.47], [1.21, 6.21, 31.12], [4.52, 6.22, 31.11], [1.22, 9.54, 30.66], [2.29, 7.69, 30.19], [4.9, 8.55, 29.5], [3.87, 6.54, 29.12], [1.18, 4.75, 28.84], [1.8, 9.96, 28.65], [1.22, 7.8, 28.3], [2.26, 6.06, 27.89]], "relaxed_positions_A": [[0.83, 4.21, 6.93], [4.55, 1.18, 6.93], [2.69, 2.7, 7.9], [5.39, 5.39, 7.92], [4.1, 4.54, 8.84], [1.29, 0.85, 8.84], [1.27, 3.49, 9.86], [4.12, 1.9, 9.85], [2.69, 5.39, 10.82], [5.39, 2.7, 10.81], [4.63, 3.95, 11.8], [0.76, 1.44, 11.8], [3.46, 1.42, 12.82], [1.93, 3.97, 12.82], [5.39, 5.39, 13.8], [2.7, 2.7, 13.8], [1.42, 1.93, 14.78], [3.97, 3.46, 14.78], [3.97, 0.76, 15.8], [1.42, 4.63, 15.8], [5.39, 2.7, 16.78], [2.7, 5.39, 16.78], [1.93, 1.27, 17.76], [3.46, 4.12, 17.76], [0.76, 4.12, 18.77], [4.63, 1.27, 18.77], [2.7, 2.7, 19.75], [5.39, 5.39, 19.75], [4.12, 4.63, 20.73], [1.27, 0.76, 20.73], [1.28, 3.49, 21.78], [4.25, 1.9, 21.76], [2.66, 5.45, 22.78], [0.03, 2.74, 22.79], [4.6, 4.07, 23.63], [1.02, 1.65, 23.87], [3.68, 1.44, 24.49], [1.82, 4.06, 24.83], [0.1, 0.04, 25.6], [2.56, 2.53, 25.37], [2.02, 1.7, 27.14], [3.96, 3.35, 26.45], [0.83, 9.61, 6.93], [4.55, 6.58, 6.93], [2.69, 8.09, 7.9], [5.39, 0.0, 7.92], [4.1, 9.93, 8.84], [1.29, 6.24, 8.84], [1.27, 8.88, 9.86], [4.12, 7.3, 9.85], [2.69, 0.0, 10.82], [5.39, 8.09, 10.81], [4.63, 9.35, 11.8], [0.76, 6.83, 11.8], [3.46, 6.82, 12.82], [1.93, 9.36, 12.82], [5.39, 10.78, 13.8], [2.7, 8.09, 13.8], [1.42, 7.33, 14.78], [3.97, 8.85, 14.78], [3.97, 6.15, 15.8], [1.42, 10.02, 15.8], [5.39, 8.09, 16.78], [2.7, 10.78, 16.78], [1.93, 6.66, 17.76], [3.46, 9.51, 17.76], [0.76, 9.51, 18.77], [4.63, 6.66, 18.77], [2.7, 8.09, 19.75], [5.39, 10.78, 19.75], [4.12, 10.02, 20.73], [1.27, 6.15, 20.73], [1.3, 8.84, 21.7], [4.06, 7.35, 21.74], [2.73, 10.77, 22.69], [5.39, 8.1, 22.65], [4.72, 9.38, 23.65], [0.7, 6.81, 23.64], [3.35, 6.88, 25.01], [2.12, 9.65, 24.83], [5.3, 5.46, 25.66], [2.68, 8.29, 25.86], [0.88, 7.83, 26.29], [4.02, 9.24, 26.75], [4.74, 3.96, 39.11], [3.77, 2.33, 38.52], [0.98, 0.03, 38.26], [4.36, 0.25, 38.36], [1.05, 3.62, 37.91], [2.04, 1.6, 37.42], [4.78, 2.47, 36.78], [3.71, 0.63, 36.27], [3.68, 3.98, 35.89], [1.61, 3.94, 35.88], [1.03, 1.87, 35.5], [2.09, 0.03, 34.94], [4.78, 0.88, 34.4], [1.03, 4.4, 33.86], [3.7, 2.33, 33.47], [1.62, 2.34, 33.46], [1.02, 0.27, 33.06], [4.78, 3.8, 32.55], [4.77, 10.04, 31.99], [1.02, 2.79, 31.44], [3.7, 0.74, 31.07], [1.62, 0.74, 31.04], [3.72, 4.03, 30.69], [4.78, 2.21, 30.14], [2.07, 3.06, 29.55], [0.97, 1.16, 28.99], [3.65, 10.0, 28.63], [4.37, 4.5, 28.77], [3.73, 2.49, 28.21], [4.7, 0.79, 27.82], [2.04, 9.35, 39.11], [1.07, 7.72, 38.52], [3.68, 5.42, 38.26], [1.67, 5.64, 38.36], [3.74, 9.01, 37.91], [4.73, 7.0, 37.42], [2.09, 7.87, 36.78], [1.02, 6.02, 36.27], [0.99, 9.37, 35.89], [4.31, 9.34, 35.88], [3.73, 7.27, 35.5], [4.78, 5.42, 34.94], [2.09, 6.27, 34.4], [3.72, 9.79, 33.86], [1.0, 7.73, 33.47], [4.31, 7.73, 33.46], [3.72, 5.66, 33.07], [2.08, 9.2, 32.53], [2.09, 4.65, 32.02], [3.71, 8.2, 31.42], [1.0, 6.14, 31.1], [4.3, 6.13, 31.07], [1.02, 9.47, 30.62], [2.09, 7.61, 30.12], [4.73, 8.45, 29.49], [3.72, 6.46, 29.03], [0.98, 4.64, 28.85], [1.62, 9.93, 28.63], [1.02, 7.7, 28.27], [2.06, 5.97, 27.91]], "largest_force_eV_per_A": 0.159}, "run_times": ["structure search with the learned potential PET-MAD and D3 (144 atoms): 305 s on 16 vCPUs (AMD EPYC).", "r²SCAN+rVV10 potentials and edges of a bulk crystal in our DFT code (12 atoms): 10 s on 16 vCPUs (Intel Xeon).", "HSE06 band edges of a bulk crystal in our DFT code (12 atoms): 11 s on 16 vCPUs (AMD EPYC).", "r²SCAN+rVV10 relaxation of a slab in our DFT code, 3 runs (60 to 144 atoms): 83 to 2,059 s each on 16 vCPUs (Intel Xeon).", "r²SCAN+rVV10 single point of a slab in our DFT code, 3 runs (60 to 144 atoms): 62 to 343 s each on 16 vCPUs (Intel Xeon)."]}